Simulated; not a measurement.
{"series": "Ordered monolayers: R = octadecyl; bare TiC(100); 5.36 molecules per nm²", "what_changes": "the head", "about": "These values are gathered from the members' own records, and the series may have further members that aren't given here. A pair of members is compared in the methods that have both. The methods disagree on it if two put it in opposite orders, each by more than any stated margin, and it's otherwise too close to tell if one is within that margin. Signs are counted likewise. A percentage is null where the mean size is within the margin. Agreement between methods doesn't show that they're right.", "quantities": [{"quantity": "the energy of the equation, per molecule, in eV", "methods_and_checks": ["Plane-wave PAW DFT in VASP 6.6.1, at 0 K with no vibrations. rev-vdW-DF2 relaxed the structures, and r²SCAN+rVV10, optB88-vdW and BEEF-vdW are single points on those. This slab is thin: with four more planes, two layers' changes of work function moved by 0.10 and 0.06 eV (5 and 19%), and the energy moved by at most 0.05 eV (4%). These calculations missed our marks against measured monolayers, as their changes of work function are off by 69 to 87%, mostly too negative, and their energies are unchecked. A second, harder search of 55 random layers found a packing over 0.1 eV lower for 3 of them, by up to 0.3 eV (16%). It moved their changes of work function, which depend strongly on the packing, by about 0.14 eV (12%) on average, and by up to 1.6 eV."], "members": [{"member": "R–COOH → RCOO* + ½ H₂", "rev-vdW-DF2": -2.36, "r²SCAN+rVV10": -2.43, "optB88-vdW": -3.17, "BEEF-vdW": -1.7}, {"member": "R–SH → RS* + ½ H₂", "rev-vdW-DF2": -2.09, "r²SCAN+rVV10": -2.08, "optB88-vdW": -2.67, "BEEF-vdW": -1.31}], "agreement": {"margin": 0.1, "all methods": {"on_each_member's_sign": {"agree": 2, "disagree": 0}, "on_each_pair's_order": {"agree": 1, "disagree": 0}}, "r²SCAN+rVV10 against rev-vdW-DF2": {"on_each_member's_sign": {"agree": 2, "disagree": 0}, "on_each_pair's_order": {"agree": 1, "disagree": 0}, "mean_difference": -0.03, "mean_absolute_difference_as_percent_of_the_mean_size": 1.8, "mean_absolute_difference_in_changes_between_members_as_percent_of_their_mean_size": 29.6}, "optB88-vdW against rev-vdW-DF2": {"on_each_member's_sign": {"agree": 2, "disagree": 0}, "on_each_pair's_order": {"agree": 1, "disagree": 0}, "mean_difference": -0.695, "mean_absolute_difference_as_percent_of_the_mean_size": 31.2, "mean_absolute_difference_in_changes_between_members_as_percent_of_their_mean_size": 85.2}, "BEEF-vdW against rev-vdW-DF2": {"on_each_member's_sign": {"agree": 2, "disagree": 0}, "on_each_pair's_order": {"agree": 1, "disagree": 0}, "mean_difference": 0.72, "mean_absolute_difference_as_percent_of_the_mean_size": 32.4, "mean_absolute_difference_in_changes_between_members_as_percent_of_their_mean_size": 44.4}}}, {"quantity": "the change of work function, in eV", "methods_and_checks": ["Plane-wave PAW DFT in VASP 6.6.1, at 0 K with no vibrations. rev-vdW-DF2 relaxed the structures, and r²SCAN+rVV10, optB88-vdW and BEEF-vdW are single points on those. This slab is thin: with four more planes, two layers' changes of work function moved by 0.10 and 0.06 eV (5 and 19%), and the energy moved by at most 0.05 eV (4%). These calculations missed our marks against measured monolayers, as their changes of work function are off by 69 to 87%, mostly too negative, and their energies are unchecked. A second, harder search of 55 random layers found a packing over 0.1 eV lower for 3 of them, by up to 0.3 eV (16%). It moved their changes of work function, which depend strongly on the packing, by about 0.14 eV (12%) on average, and by up to 1.6 eV."], "members": [{"member": "R–COOH → RCOO* + ½ H₂", "rev-vdW-DF2": -0.37, "r²SCAN+rVV10": -0.34, "optB88-vdW": -0.33, "BEEF-vdW": -0.2}, {"member": "R–SH → RS* + ½ H₂", "rev-vdW-DF2": -2.12, "r²SCAN+rVV10": -2.22, "optB88-vdW": -2.1, "BEEF-vdW": -2.01}], "agreement": {"margin": 0.3, "all methods": {"on_each_member's_sign": {"agree": 1, "disagree": 0, "too_close_to_tell": 1}, "on_each_pair's_order": {"agree": 1, "disagree": 0}}, "r²SCAN+rVV10 against rev-vdW-DF2": {"on_each_member's_sign": {"agree": 2, "disagree": 0}, "on_each_pair's_order": {"agree": 1, "disagree": 0}, "mean_difference": -0.035, "mean_absolute_difference_as_percent_of_the_mean_size": 5.2, "mean_absolute_difference_in_changes_between_members_as_percent_of_their_mean_size": 7.4}, "optB88-vdW against rev-vdW-DF2": {"on_each_member's_sign": {"agree": 2, "disagree": 0}, "on_each_pair's_order": {"agree": 1, "disagree": 0}, "mean_difference": 0.03, "mean_absolute_difference_as_percent_of_the_mean_size": 2.4, "mean_absolute_difference_in_changes_between_members_as_percent_of_their_mean_size": 1.1}, "BEEF-vdW against rev-vdW-DF2": {"on_each_member's_sign": {"agree": 1, "disagree": 0, "too_close_to_tell": 1}, "on_each_pair's_order": {"agree": 1, "disagree": 0}, "mean_difference": 0.14, "mean_absolute_difference_as_percent_of_the_mean_size": 11.2, "mean_absolute_difference_in_changes_between_members_as_percent_of_their_mean_size": 3.4}}}]}